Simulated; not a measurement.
{"property": "nucleation of a metal on a surface: a small cluster", "metal": "Re", "atoms": 2, "substrate": "bare RuO₂(110)", "series": ["Re clusters on bare RuO₂(110), by the number of atoms", "Clusters of 2 atoms on bare RuO₂(110), by the metal", "Clusters of 2 Re atoms, by the substrate"], "slab": "The slab was cut from the bulk crystal, with 3 trilayers. The lowest is held at the bulk's places. Its cell has 108 atoms. This slab's lowest state is magnetic in r²SCAN+rVV10, and more weakly so in RPBE, which wasn't checked against a measurement.", "method": "Plane-wave PAW DFT, with a dipole correction, a 3×3 k-mesh and 0.15 eV of Gaussian smearing, from which the energies are extrapolated to none. PBEsol (cutoff 510 eV) chose the structures. r²SCAN+rVV10 (570 eV) and RPBE (510 eV) relaxed those again wherever they give a value, with no wider search. All are on r²SCAN+rVV10's lattice. In the DFT code each final energy had a search for lower electronic states with collinear spins, which doesn't try every magnetic order. There is no spin–orbit, zero-point or thermal term, and no vibrations were calculated. The free atom is in each method's lowest state, which needn't be the real atom's.", "search": "The learned potentials PET-MAD-S v1.6.0 and PET-OMat-S v1.0.0 (with D3) and a third one relaxed 430 random, grown and altered starts, and any that split or came within 4.3 Å of its periodic image was dropped. PBEsol at 450 eV on a 2×2 k-mesh shifted off Γ began to relax 8 of their low structures, and went on with 2, of which 1 had the full settings. A potential also chose some of the relaxations' steps, but every structure here ends on DFT's own forces (at most 0.06 eV/Å, or 0.08 in the other relaxed methods).", "definitions": "On the learned potentials most of this metal's clusters break bonds of this surface, so flat and heaped ones aren't compared. The energies are of the lowest structure that was met by relaxing clusters onto the surface, and include any reaction, so the binding against free atoms is only a lower bound. A positive binding is a gain.", "known_errors": "This method missed our own marks against measurements. In r²SCAN+rVV10, dimers' binding on metals had a median error of 47% (0.09 eV; always guessing the measured median gives 34%), too strong in 6 of 14, with the right sign in 10 of 11 changes over 0.1 eV. Lone atoms' binding, nearly all on metals, had a median error of 26% (0.53 eV; always guessing the measured median gives 15%), too strong in 21 of 26, with the right sign in 48 of 62 changes over 0.1 eV. Whether the flat cluster of six is the lower gave the observed wetting in 50 of 59 pairs, and wrongly said 'wets' in 9 and 'does not wet' in 0, while guessing that metals alone are wetted gets 50. No nitride, silica or passivated face was among these. A search of twice the effort from another seed, on 5 random pairs of this sort, ended over 0.1 eV lower for 3 of 10 structures and as much higher for 1 (by at most 0.6 eV, or 4% of that one's binding against free atoms).", "doubts": ["Some of these results are doubtful; see the notes after them."], "energies_eV": {"energy per atom over the bulk metal": {"PBEsol": 0.89, "r²SCAN+rVV10": 0.99, "RPBE": 0.6}, "binding per atom, against free atoms": {"PBEsol": 7.9, "r²SCAN+rVV10": 6.97, "RPBE": 6.45}}, "structures_in_PBEsol": {"surface_cell_ang": [[11.25, 0.0], [-4.16, 10.45]], "lowest": {"shape": "a line", "distances_between_neighbours_ang": [2.61], "each_atom's_nearest_in_the_slab_ang": ["O 1.69", "O 1.70, O 1.87"], "heights_over_the_clean_slab's_highest_atom_but_H_ang": [0.35, 0.56], "slab_bonds_parted": {"O–Ru": 4}, "largest_move_of_a_slab_atom_but_H_ang": 3.95, "bader_charge_e": 2.76, "atoms'_Hirshfeld_moments_muB": [0.0, 0.0], "moment_of_the_cell_muB": 5.3, "work_function_eV": 5.67, "binding_within_the_cluster_lifted_off_and_frozen_eV": 2.35, "binding_of_that_frozen_cluster_to_the_slab_eV": 13.45, "distance_to_its_periodic_image_ang": 8.9, "atoms_from_its_middle_ang": ["Re -0.90 0.93 -0.11", "Re 0.90 -0.93 0.11"], "nearest_slab_atoms_ang": ["O -1.21 1.33 1.51", "O 0.71 -1.50 1.70", "O 2.54 -0.12 -0.25", "O -2.22 1.09 -1.55", "O 0.38 -0.74 -1.90", "Ru -1.00 2.75 -1.75", "Ru 1.00 -2.65 -1.67", "Ru -1.63 -0.92 -1.65", "Ru 1.36 1.02 -1.59", "O -1.02 -2.74 -1.53", "O 2.96 -2.48 -1.65", "O 0.21 1.80 -2.91"]}}, "lone_adatom": {"in_PBEsol": {"each_atom's_nearest_in_the_slab_ang": ["O 1.71, O 1.77, O 1.95"], "heights_over_the_clean_slab's_highest_atom_but_H_ang": [0.31], "slab_bonds_parted": {"O–Ru": 3}, "largest_move_of_a_slab_atom_but_H_ang": 2.67, "bader_charge_e": 1.79, "atoms'_Hirshfeld_moments_muB": [0.0], "moment_of_the_cell_muB": 5.2, "work_function_eV": 5.42}}, "free_atom's_unpaired_electrons": {"PBEsol": 5.0, "r²SCAN+rVV10": 5.0, "RPBE": 5.0}, "bulk_metal_cohesive_energy_eV": {"PBEsol": 8.79, "r²SCAN+rVV10": 7.96, "RPBE": 7.05}, "clean_slab_in_PBEsol": {"work_function_eV": 5.39}, "notes_on_the_results": {"doubts": ["Where a surface reacts, a wider search often finds a lower lone adatom, and this one has had none. So no binding of a lone adatom, or against one, is given.", "On the learned potentials, bonds of the slab parted under 87% of the clusters of four that were let down on it. Such structures are many, so a lower one may well have been missed, for the lone adatom too.", "The clean slab is magnetic in PBEsol, r²SCAN+rVV10 and RPBE, which may be an artefact, and the energies there include whatever of that magnetism the metal quenches."]}, "run_times": ["relaxations with a learned potential, and not DFT, 3 runs (109 to 110 atoms): 13 to 15 s each on one shared H100.", "search for a cluster's structures on the learned potential PET-MAD-S v1.6.0, 2 runs (109 to 110 atoms): 782 to 1,196 s each on 8 vCPUs (AMD EPYC).", "search for a cluster's structures on the learned potential PET-OMat-S v1.0.0, 2 runs (109 to 110 atoms): 404 to 605 s each on 8 vCPUs (Intel Xeon).", "PBEsol points of a first look at a cluster, in the DFT code, 8 runs (109 to 110 atoms): 15 to 23 s each on one H100.", "PBEsol points of a first look at a cluster (first steps chosen on PET-MAD-S v1.6.0, corrected to them), in the DFT code, 2 runs (109 to 110 atoms): 26 to 28 s each on one H100.", "PBEsol points of a first look at a cluster (first steps chosen on PET-OMat-S v1.0.0, corrected to them), in the DFT code, 6 runs (109 to 110 atoms): 23 to 30 s each on one H100.", "PBEsol points that relax a cluster, in the DFT code, 2 runs (109 to 110 atoms): 27 to 40 s each on one H100.", "PBEsol points that relax a cluster (first steps chosen on PET-MAD-S v1.6.0, corrected to them), in the DFT code (110 atoms): 32 s on one H100.", "PBEsol points that relax a cluster, with the search for lower states, in the DFT code (110 atoms): 67 s on one H100.", "r²SCAN+rVV10 points that relax a cluster, with the search for lower states, in the DFT code (110 atoms): 93 s on one H100.", "RPBE points that relax a cluster, with the search for lower states, in the DFT code (110 atoms): 85 s on one H100.", "PBEsol single points of a cluster lifted off its slab, with the search for lower states, in the DFT code (2 atoms): 11 s on one H100.", "r²SCAN+rVV10 relaxation of a clean slab (108 atoms): 725 s on 16 vCPUs (AMD EPYC).", "PBEsol relaxation of a clean slab, 2 runs (108 atoms): 105 to 591 s each on 16 vCPUs (AMD EPYC).", "test of whether clusters break a slab's bonds, on the learned potential PET-MAD-S v1.6.0 (112 atoms): 453 s on 4 vCPUs (AMD EPYC).", "test of whether clusters break a slab's bonds, on the learned potential PET-OMat-S v1.0.0 (112 atoms): 188 s on 4 vCPUs (Intel Xeon).", "drawing of a cluster's random starts, 5 runs (109 to 111 atoms): 2 to 3 s each on 4 vCPUs (AMD EPYC).", "PBEsol points that relax a cluster (first steps chosen on PET-OMat-S v1.0.0, corrected to them), in the DFT code (109 atoms): 26 s on one H100.", "PBEsol points that relax a cluster, with the search for lower states (first steps chosen on PET-MAD-S v1.6.0, corrected to them), in the DFT code (109 atoms): 67 s on one H100.", "r²SCAN+rVV10 points that relax a cluster, with the search for lower states (first steps chosen on PET-MAD-S v1.6.0, corrected to them), in the DFT code (109 atoms): 83 s on one H100.", "RPBE relaxation of a clean slab, 2 runs (108 atoms): 111 to 871 s each on 16 vCPUs (AMD EPYC, Intel Xeon).", "RPBE points that relax a cluster, with the search for lower states (first steps chosen on PET-MAD-S v1.6.0, corrected to them), in the DFT code (109 atoms): 58 s on one H100.", "PBEsol single point of a clean slab, with the search for lower states, in the DFT code (108 atoms): 368 s on 16 vCPUs (AMD EPYC).", "PBEsol states of a free atom in the DFT code (1 atoms): 14 s on 8 vCPUs (AMD EPYC).", "PBEsol relaxation of a bulk metal in the DFT code (2 atoms): 11 s on 8 vCPUs (AMD EPYC).", "r²SCAN+rVV10 single point of a clean slab, with the search for lower states, in the DFT code (108 atoms): 645 s on 16 vCPUs (AMD EPYC).", "r²SCAN+rVV10 states of a free atom in the DFT code (1 atoms): 43 s on 8 vCPUs (AMD EPYC).", "r²SCAN+rVV10 relaxation of a bulk metal in the DFT code (2 atoms): 18 s on 8 vCPUs (AMD EPYC).", "RPBE single point of a clean slab, with the search for lower states, in the DFT code (108 atoms): 355 s on 16 vCPUs (AMD EPYC).", "RPBE states of a free atom in the DFT code (1 atoms): 13 s on 8 vCPUs (AMD EPYC).", "RPBE relaxation of a bulk metal in the DFT code (2 atoms): 11 s on 8 vCPUs (AMD EPYC)."]}